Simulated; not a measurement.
{"material": "amorphous Si₆₉Al₁₈Sc₁₃ oxynitride with 34% N", "family": "silicate, aluminate and oxynitride glasses", "design": {"Al": 18, "Mg": 0, "Sr": 0, "La": 0, "Y": 0, "Sc": 13, "Ta": 0, "Ti": 0, "nitrogen": 34}, "nominal_atomic_percent": {"Si": 26.78, "Al": 6.99, "Sc": 5.04, "O": 40.39, "N": 20.81}, "method": "One small cell of this glass, which a learned potential quenched from the melt. r²SCAN in the DFT code relaxed the atoms without spin, in a cell whose volume the potential had set, and HSE06 was run on the result. A gap lies between a cell's highest filled and lowest empty levels at Γ, so tail and defect states count. The formation energy is from the elements' crystals and O₂ and N₂ molecules, with no correction. The quench is many orders of magnitude faster than any real melt's, and the glass has no hydrogen or pores, so a deposited film may be denser or lighter. This composition may crystallise, unmix or lose nitrogen when it is really melted.", "check_against_measurements": "None of these values has been checked against measurements.", "atoms_in_the_cell": {"Al": 5, "N": 17, "O": 32, "Sc": 4, "Si": 22}, "shows_crystalline_order": false, "formation_energy_ev_per_atom": -2.316, "r2scan_gap_ev": 3.344, "hse06_gap_ev": 4.556, "relaxation": {"converged": true, "steps": 6, "energy_change_ev": -0.12, "largest_force_left_ev_per_angstrom": 0.039}, "structure_from_the_learned_potential": {"cubic_cell_side_angstrom": 9.994, "positions_angstrom": {"Al": [[0.635, 2.14, 1.194], [8.07, 4.183, 5.22], [3.652, 6.596, 2.868], [8.763, 2.704, 7.681], [9.897, 7.284, 9.152]], "N": [[8.78, 2.493, 0.827], [7.732, 5.249, 1.339], [8.659, 4.299, 8.679], [8.51, 5.602, 6.252], [1.252, 2.66, 2.932], [2.555, 0.06, 3.458], [7.68, 1.403, 8.493], [1.53, 6.514, 6.677], [0.516, 5.557, 2.292], [1.142, 0.273, 1.128], [8.129, 6.916, 3.638], [9.015, 4.287, 3.703], [3.889, 2.455, 0.764], [9.839, 7.728, 0.928], [6.752, 9.687, 6.838], [2.612, 7.625, 1.602], [5.516, 6.523, 2.859]], "O": [[3.168, 7.983, 8.268], [3.256, 4.928, 2.195], [9.265, 9.427, 2.911], [3.971, 9.796, 1.079], [1.349, 3.835, 6.951], [5.058, 0.743, 8.864], [8.528, 9.812, 0.364], [3.684, 4.692, 6.023], [6.389, 3.601, 9.787], [3.153, 7.475, 4.279], [1.477, 4.955, 4.631], [4.556, 9.587, 5.194], [5.484, 2.233, 6.797], [0.19, 1.539, 7.345], [6.047, 7.379, 5.482], [2.128, 9.127, 6.046], [3.82, 2.612, 3.591], [6.414, 4.814, 4.761], [6.353, 1.104, 1.035], [1.466, 3.223, 0.074], [8.324, 7.016, 8.504], [2.759, 2.048, 8.132], [6.959, 9.36, 4.146], [6.239, 5.37, 7.84], [3.823, 4.402, 8.914], [0.512, 8.546, 8.04], [9.178, 8.615, 5.443], [2.215, 1.848, 5.483], [5.595, 3.924, 2.239], [1.365, 6.225, 9.686], [8.106, 2.729, 6.085], [5.289, 5.869, 0.269]], "Sc": [[9.892, 6.606, 5.345], [8.813, 9.728, 7.283], [4.96, 3.414, 5.388], [3.344, 6.677, 9.617]], "Si": [[1.632, 2.228, 6.966], [8.039, 3.919, 0.219], [6.043, 9.03, 5.485], [4.842, 1.021, 0.446], [0.689, 4.204, 3.388], [2.131, 5.045, 6.159], [8.39, 8.632, 3.986], [6.171, 1.048, 7.688], [8.794, 5.609, 2.625], [1.132, 6.743, 1.287], [7.941, 5.597, 7.801], [2.533, 9.467, 1.79], [2.358, 1.737, 3.852], [5.465, 4.688, 9.062], [6.061, 5.411, 1.712], [6.479, 6.414, 4.264], [3.106, 9.018, 4.738], [7.774, 1.242, 0.215], [4.037, 3.483, 2.161], [1.916, 8.046, 7.244], [2.915, 3.022, 9.442], [9.727, 9.328, 1.342]]}}, "structure_relaxed_by_dft": {"cubic_cell_side_angstrom": 9.994, "positions_angstrom": {"Al": [[0.641, 2.15, 1.195], [8.075, 4.155, 5.212], [3.654, 6.601, 2.871], [8.756, 2.709, 7.677], [9.915, 7.261, 9.126]], "N": [[8.781, 2.493, 0.827], [7.734, 5.248, 1.34], [8.671, 4.3, 8.686], [8.514, 5.568, 6.257], [1.263, 2.674, 2.928], [2.575, 0.076, 3.465], [7.657, 1.412, 8.489], [1.513, 6.506, 6.676], [0.515, 5.577, 2.289], [1.144, 0.277, 1.133], [8.122, 6.917, 3.646], [9.032, 4.334, 3.717], [3.897, 2.45, 0.766], [9.838, 7.725, 0.904], [6.745, 9.683, 6.837], [2.614, 7.651, 1.606], [5.511, 6.528, 2.862]], "O": [[3.16, 7.997, 8.27], [3.253, 4.925, 2.218], [9.262, 9.416, 2.902], [3.984, 9.807, 1.095], [1.331, 3.829, 6.969], [5.04, 0.732, 8.854], [8.552, 9.823, 0.337], [3.672, 4.675, 6.009], [6.404, 3.588, 9.793], [3.155, 7.487, 4.269], [1.462, 4.941, 4.649], [4.555, 9.575, 5.221], [5.471, 2.229, 6.786], [0.189, 1.538, 7.368], [6.028, 7.372, 5.47], [2.133, 9.117, 6.048], [3.836, 2.622, 3.611], [6.427, 4.808, 4.748], [6.363, 1.079, 1.027], [1.474, 3.248, 0.074], [8.329, 7.019, 8.497], [2.751, 2.035, 8.138], [6.939, 9.37, 4.137], [6.251, 5.364, 7.859], [3.838, 4.371, 8.906], [0.515, 8.547, 8.03], [9.142, 8.605, 5.437], [2.204, 1.862, 5.489], [5.596, 3.929, 2.245], [1.414, 6.235, 9.69], [8.123, 2.712, 6.075], [5.275, 5.854, 0.276]], "Sc": [[9.844, 6.547, 5.313], [8.797, 9.714, 7.265], [4.977, 3.428, 5.39], [3.36, 6.747, 9.643]], "Si": [[1.619, 2.23, 6.978], [8.043, 3.921, 0.218], [6.044, 9.018, 5.478], [4.856, 1.015, 0.438], [0.699, 4.217, 3.388], [2.115, 5.033, 6.172], [8.367, 8.643, 3.978], [6.159, 1.047, 7.68], [8.797, 5.639, 2.623], [1.142, 6.758, 1.282], [7.95, 5.595, 7.812], [2.537, 9.489, 1.792], [2.353, 1.753, 3.86], [5.465, 4.672, 9.072], [6.063, 5.419, 1.71], [6.479, 6.41, 4.26], [3.108, 9.021, 4.745], [7.782, 1.245, 0.211], [4.043, 3.482, 2.166], [1.901, 8.033, 7.238], [2.916, 3.01, 9.441], [9.725, 9.323, 1.331]]}}, "run_times": ["a learned potential's quench at 7 K/ps in LAMMPS, 4 melts to a run, 4 runs (397 to 402 atoms): 3,249 to 3,276 s each on 4 vCPUs (Intel Xeon).", "a learned potential's quench of 6 small cells in LAMMPS (80 atoms): 176 s on 4 vCPUs (AMD EPYC).", "r²SCAN relaxation, 6 runs (77 to 80 atoms): 17 to 61 s each on 16 vCPUs (AMD EPYC, Intel Xeon).", "r²SCAN single point, 6 runs (77 to 80 atoms): 6 to 10 s each on 16 vCPUs (AMD EPYC, Intel Xeon).", "HSE06 single point, 6 runs (77 to 80 atoms): 11 to 26 s each on 16 vCPUs (AMD EPYC, Intel Xeon)."]}